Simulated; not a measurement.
{"formula": "CuCo4GaS8", "space_group": "F-43m", "property": "infrared spectrum", "method": {"name": "r²SCAN, from the harmonic vibrations at Γ and the Born charges", "program": "dft", "known_error": "In our tests of r²SCAN on 200 measured infrared and Raman lines of 41 crystals, half of the frequencies were within 1.6% and nine in ten within 7%, soft ones worst, but no intensity was compared with a measurement."}, "notes": ["By symmetry, the optical modes are 3A1 + 3E, seen in Raman spectra alone; 7T2, seen in both Raman and infrared spectra; and 3T1, seen in neither.", "Only a few kinds of bond are examined in naming a mode's motion, so it may also stretch others.", "The lines are at their harmonic, transverse frequencies. Stability away from Γ wasn't calculated. Intensities are areas, averaged over directions and for a mole of the formula as it's written. A relative one has the largest as 100, and is null where symmetry forbids the line. Only the main shares of the kinetic energy are given.", "The remaining notes are on the crystal's structure and ground state.", "r²SCAN puts Cu's and Ag's filled d levels too high, so such a compound's gap is typically 0.6 to 1.1 eV too narrow, and can close."], "values": {"infrared_active_lines": 7, "strongest_line_cm-1": 335, "its_intensity_km_per_mol": 465, "total_intensity_km_per_mol": 751, "highest_polar_longitudinal_frequency_cm-1": 400, "lines": [{"frequency_cm-1": 129, "symmetry": "T2", "relative_intensity": 1, "raman_active": true, "kinetic_energy": "Cu 68%, Ga 21%"}, {"frequency_cm-1": 154, "symmetry": "T2", "relative_intensity": 10, "raman_active": true, "kinetic_energy": "Ga 45%, Co 21%, S 20%"}, {"frequency_cm-1": 169, "symmetry": "T1", "relative_intensity": null, "raman_active": false, "kinetic_energy": "Co 62%, S 38%"}, {"frequency_cm-1": 254, "symmetry": "T2", "relative_intensity": 0, "raman_active": true, "kinetic_energy": "Co 61%, S 30%"}, {"frequency_cm-1": 263, "symmetry": "T1", "relative_intensity": null, "raman_active": false, "kinetic_energy": "S 99%", "motion": "stretches Co–S"}, {"frequency_cm-1": 265, "symmetry": "E", "relative_intensity": null, "raman_active": true, "kinetic_energy": "Co 80%, S 20%"}, {"frequency_cm-1": 286, "symmetry": "E", "relative_intensity": null, "raman_active": true, "kinetic_energy": "S 95%"}, {"frequency_cm-1": 330, "symmetry": "A1", "relative_intensity": null, "raman_active": true, "kinetic_energy": "Co 97%", "motion": "stretches Co–S"}, {"frequency_cm-1": 335, "symmetry": "T2", "relative_intensity": 100, "raman_active": true, "kinetic_energy": "S 79%"}, {"frequency_cm-1": 352, "symmetry": "E", "relative_intensity": null, "raman_active": true, "kinetic_energy": "S 86%", "motion": "stretches Co–S"}, {"frequency_cm-1": 353, "symmetry": "T1", "relative_intensity": null, "raman_active": false, "kinetic_energy": "S 63%, Co 37%", "motion": "stretches Co–S"}, {"frequency_cm-1": 368, "symmetry": "T2", "relative_intensity": 4, "raman_active": true, "kinetic_energy": "S 80%, Co 17%", "motion": "stretches Co–S"}, {"frequency_cm-1": 383, "symmetry": "T2", "relative_intensity": 2, "raman_active": true, "kinetic_energy": "S 75%, Co 20%", "motion": "stretches Co–S"}, {"frequency_cm-1": 388, "symmetry": "A1", "relative_intensity": null, "raman_active": true, "kinetic_energy": "S 97%"}, {"frequency_cm-1": 398, "symmetry": "T2", "relative_intensity": 44, "raman_active": true, "kinetic_energy": "S 64%, Co 32%", "motion": "stretches Co–S"}, {"frequency_cm-1": 417, "symmetry": "A1", "relative_intensity": null, "raman_active": true, "kinetic_energy": "S 99%"}]}, "structure": {"cell": {"a": 9.534}, "sites": [["Cu", "4a", 0, 0, 0], ["Co", "16e", 0.6277, 0.6277, 0.6277], ["Ga", "4c", 0.25, 0.25, 0.25], ["S", "16e", 0.3886, 0.3886, 0.3886], ["S", "16e", 0.8615, 0.8615, 0.8615]], "relaxed_in": "r²SCAN", "starting_structure": "a guess, made by putting other elements into another crystal's structure, and relaxing or resizing it with learned potentials"}, "ground_state": {"method": "r²SCAN", "program": "dft", "energy_above_hull_meV_per_atom": 0, "magnetic_order": "none"}, "notes_on_the_results": {"notes": ["The Born charges, as means over directions and each element's atoms, are −0.15 for Cu, 0.23 for Co, 2.50 for Ga and −0.41 for S. A line's dipole needn't follow from the mean Born charges, since their principal values run from −0.10 to 0.89 for Co and from −1.19 to 0.73 for S. A flat surface's strongest phonon polariton, at which the permittivity is −1, lies at 338 cm⁻¹."]}, "run_times": {"this_property": ["r²SCAN DFPT Γ-point phonons, permittivity and Born charges with their ground state (14 atoms, 5×5×5 k-mesh, further k-points of its own for the field's response): 1.7 min on 16 vCPUs (Intel Xeon)."]}}